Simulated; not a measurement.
{"formula": "SnNb3Se6", "space_group": "P6_322", "property": "orbital make-up of the electronic states", "method": {"name": "r²SCAN, with Löwdin's projections of the states", "program": "our DFT code", "known_error": "In our tests on 61 crystals, our DFT code and VASP agreed within 0.05 eV on a centre and 1 point on a share nine times in ten, but another choice of orbitals often changes a share by 10 to 60% of itself, and typically moves a centre by 0.1 eV, or by 0.3 for an early metal's d and 0.7 for a metal's p."}, "notes": ["Our DFT code projects the states on free atoms' orbitals, made orthogonal by Löwdin's method, and our own script averages over energy, so counts and shares are approximate.", "A shell's centre is the mean energy of the middle 80% of its filled states, over all its element's atoms, and its marks are the means around their 10% and 90% points. Its count includes its share of the bonds, so a formally empty shell has one too.", "Energies are from the Fermi level, and states are counted down to −17 eV. A shell may have gaps between its marks, so its centre is a mean and needn't be a level. Weight in a distant band can pull a mark far out, and the centre too.", "Densities of states are of both spins, and are converged to about 5%, except beside narrow peaks and in dips. Those at the Fermi level are averaged over about 0.1 eV, so beside a steep edge they take in its tail.", "The rest of the states lies in shells that aren't named, such as most elements' outer s, or in no orbital, as between the atoms. Most metals' empty p shells aren't projected on, so their neighbours' counts and shares take in part of that weight.", "These states are calculated without spin–orbit coupling, which would split Se 4p and Sn 5p."], "values": {"filled_shells": {"Sn 5s": {"electrons_per_atom": 1.9, "centre_eV": -6.13, "lower_mark_eV": -9.2, "upper_mark_eV": -1.5}, "Sn 5p": {"electrons_per_atom": 1.7, "centre_eV": null, "lower_mark_eV": null, "upper_mark_eV": -1.4}, "Nb 4d": {"electrons_per_atom": 4.2, "centre_eV": -2.58, "lower_mark_eV": null, "upper_mark_eV": -0.3}, "Se 4p": {"electrons_per_atom": 4.4, "centre_eV": -3.4, "lower_mark_eV": -5.5, "upper_mark_eV": -1.6}}, "states_at_the_fermi_level_per_eV_per_atom": 0.35, "mean_states_per_eV_per_atom_in_ranges_from_the_fermi_level": {"−1.5 to 0 eV": 0.45, "−0.3 to 0 eV": 0.48, "0 to 0.3 eV": 0.25, "0 to 1.5 eV": 0.14}, "shares_at_the_fermi_level_percent": {"Nb 4d": 78, "Se 4p": 15, "Sn 5p": 3, "Sn 5s": 1, "the rest": 4}, "states_at_the_fermi_level_per_eV_per_atom_of_its_element": {"Sn 5s": 0.022, "Sn 5p": 0.1, "Nb 4d": 0.91, "Se 4p": 0.09}}, "structure": {"cell": {"a": 6.073, "c": 15.059}, "sites": [["Sn", "2c", "1/3", "2/3", 0.25], ["Nb", "2a", 0, 0, 0], ["Nb", "4f", "1/3", "2/3", 0.4998], ["Se", "12i", 0.0033, 0.3334, 0.6096]], "relaxed_in": "r²SCAN", "starting_structure": "a guess, made by putting other elements into another crystal's structure, and relaxing or resizing it with learned potentials"}, "ground_state": {"method": "r²SCAN", "program": "our DFT code", "energy_above_hull_meV_per_atom": 0, "magnetic_order": "none"}, "notes_on_the_results": {"notes": ["Part of Sn 5p lies far down, among the s bands, which pull its lower mark down to −13.3 eV, and can pull its centre too, which comes out at −4.91 eV, so neither is given as a value.", "Part of Nb 4d lies far down, among the s bands, which pull its lower mark down to −7.9 eV, so that isn't given as a value.", "Within 1.5 eV of the Fermi level the density of states, per eV and atom and averaged over about 0.1 eV, is highest (1.03) at −0.45 eV. It stays above half of that from −0.62 to −0.18 eV. Unaveraged, it is under 0.002, as in a gap or a very light band, from about +0.68 to +1.08 eV."]}, "run_times": {"this_property": ["Our DFT code, r²SCAN single point with density of states (20 atoms, 147 k-points, 845-point k-mesh for the density of states): 41 s on 16 vCPUs (AMD EPYC)."]}}